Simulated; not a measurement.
{"series": "Wet etching by F⁻, with 3 further water molecules: Ti(OH)₂–NHTi(OH)₃, with OH or OOH on the centre", "what_changes": "the number of OOH groups on the centre", "about": "These values are gathered from the members' own records, and the series may have further members that aren't given here. A pair of members is compared in the methods that have both. The methods disagree on it if two put it in opposite orders, each by more than any stated margin, and it's otherwise too close to tell if one is within that margin. Signs are counted likewise. A percentage is null where the mean size is within the margin. Agreement between methods doesn't show that they're right.", "quantities": [{"quantity": "the free-energy barrier at 25 °C, in kJ/mol, as the largest rise from the separate reactants, their complex or an intermediate", "methods_and_checks": ["Each cluster is a free molecule, whose name gives the bond that breaks after a dash, or as atoms 1 and 2 of its SMILES, and one step's rate isn't a film's etch rate. The functionals' values are def2-TZVPD single points by PySCF 2.15.1, in SMD water unless another continuum is named, on B3LYP-D4's structures, which a learned potential proposed, and with B3LYP-D4's vibrations. Any CCSD(T) is Psi4 1.11's DLPNO, with MP2's correction to the basis limit and ωB97M-V's solvation. The separate reactants are the cluster alone, and the etchant with its waters, each at 1 mol/L but for water, which is pure. Every method's barrier is along the path whose top is the lowest found by ωB97M-V, though it may start from a minimum beside that path, and every method's highest free energy is on that same path, which needn't be the lowest by the other methods. These calculations missed their check against measurements. ωB97M-V's barriers are 13 kJ/mol (17%) off on average for molecules in water, and order 49 of 53 clearly different pairs rightly, but its differences are about as far off as the measured ones are large. Against films' etch rates it's 27 kJ/mol (30%) off for Si, Ge and their compounds, and 44 (54%) too low for metals' oxides. It orders only 24 of 35 clear pairs of films rightly, and wrongly makes nitride faster than silica in dilute HF, and Ge slower than Si in H₂O₂.", "A metal starts with at most four neighbours here, fewer than it has in many solids, and so may react far more easily than its film. Its levels include its uptake of water, which is taken to be fast, so they aren't like for like with a nonmetal's. It can take up only the case's own few waters, which it shares with any second metal, so it may still have too few."], "members": [{"member": "Ti(OH)₃–NHTi(OH)₃", "note": "Binding first. The cluster's form has NH₂(Ti)(Ti) and O(Ti) in place of the named form's NH(Ti)(Ti) and OH(Ti), since none was found that is clearly lower by ωB97M-V.", "ωB97M-V": 24.8, "PBE0-D3(BJ)": 22.8, "r²SCAN-D4": 20.7, "LC-ωPBE-D3(BJ)": 31.1, "ωB97M-V in C-PCM": 23.7}, {"member": "Ti(OOH)(OH)₂–NHTi(OH)₃", "note": "Binding first. The cluster's form has NH₂(Ti)(Ti) and O(Ti) in place of the named form's NH(Ti)(Ti) and OH(Ti), since none was found that is clearly lower by ωB97M-V.", "ωB97M-V": 21.1, "PBE0-D3(BJ)": 41.1, "r²SCAN-D4": 19.8, "LC-ωPBE-D3(BJ)": 32.0, "ωB97M-V in C-PCM": 19.8}], "agreement": {"margin": 4.0, "all methods": {"on_each_member's_sign": {"agree": 2, "disagree": 0}, "on_each_pair's_order": {"agree": 0, "disagree": 0, "too_close_to_tell": 1}}, "PBE0-D3(BJ) against ωB97M-V": {"on_each_member's_sign": {"agree": 2, "disagree": 0}, "on_each_pair's_order": {"agree": 0, "disagree": 0, "too_close_to_tell": 1}, "mean_difference": 9.0, "mean_absolute_difference_as_percent_of_the_mean_size": 47.9, "mean_absolute_difference_in_changes_between_members_as_percent_of_their_mean_size": null}, "r²SCAN-D4 against ωB97M-V": {"on_each_member's_sign": {"agree": 2, "disagree": 0}, "on_each_pair's_order": {"agree": 0, "disagree": 0, "too_close_to_tell": 1}, "mean_difference": -2.7, "mean_absolute_difference_as_percent_of_the_mean_size": 11.8, "mean_absolute_difference_in_changes_between_members_as_percent_of_their_mean_size": null}, "LC-ωPBE-D3(BJ) against ωB97M-V": {"on_each_member's_sign": {"agree": 2, "disagree": 0}, "on_each_pair's_order": {"agree": 0, "disagree": 0, "too_close_to_tell": 1}, "mean_difference": 8.6, "mean_absolute_difference_as_percent_of_the_mean_size": 37.5, "mean_absolute_difference_in_changes_between_members_as_percent_of_their_mean_size": null}, "ωB97M-V in C-PCM against ωB97M-V": {"on_each_member's_sign": {"agree": 2, "disagree": 0}, "on_each_pair's_order": {"agree": 0, "disagree": 0, "too_close_to_tell": 1}, "mean_difference": -1.2, "mean_absolute_difference_as_percent_of_the_mean_size": 5.2, "mean_absolute_difference_in_changes_between_members_as_percent_of_their_mean_size": null}}}, {"quantity": "the path's highest free energy above the separate reactants at 25 °C, in kJ/mol", "methods_and_checks": ["Each cluster is a free molecule, whose name gives the bond that breaks after a dash, or as atoms 1 and 2 of its SMILES, and one step's rate isn't a film's etch rate. The functionals' values are def2-TZVPD single points by PySCF 2.15.1, in SMD water unless another continuum is named, on B3LYP-D4's structures, which a learned potential proposed, and with B3LYP-D4's vibrations. Any CCSD(T) is Psi4 1.11's DLPNO, with MP2's correction to the basis limit and ωB97M-V's solvation. The separate reactants are the cluster alone, and the etchant with its waters, each at 1 mol/L but for water, which is pure. Every method's barrier is along the path whose top is the lowest found by ωB97M-V, though it may start from a minimum beside that path, and every method's highest free energy is on that same path, which needn't be the lowest by the other methods. These calculations missed their check against measurements. ωB97M-V's barriers are 13 kJ/mol (17%) off on average for molecules in water, and order 49 of 53 clearly different pairs rightly, but its differences are about as far off as the measured ones are large. Against films' etch rates it's 27 kJ/mol (30%) off for Si, Ge and their compounds, and 44 (54%) too low for metals' oxides. It orders only 24 of 35 clear pairs of films rightly, and wrongly makes nitride faster than silica in dilute HF, and Ge slower than Si in H₂O₂.", "A metal starts with at most four neighbours here, fewer than it has in many solids, and so may react far more easily than its film. Its levels include its uptake of water, which is taken to be fast, so they aren't like for like with a nonmetal's. It can take up only the case's own few waters, which it shares with any second metal, so it may still have too few."], "members": [{"member": "Ti(OH)₃–NHTi(OH)₃", "ωB97M-V": -9.1, "PBE0-D3(BJ)": 1.9, "r²SCAN-D4": -15.1, "LC-ωPBE-D3(BJ)": 0.3, "ωB97M-V in C-PCM": -19.1}, {"member": "Ti(OOH)(OH)₂–NHTi(OH)₃", "ωB97M-V": 15.2, "PBE0-D3(BJ)": 41.1, "r²SCAN-D4": 19.8, "LC-ωPBE-D3(BJ)": 32.0, "ωB97M-V in C-PCM": 8.6}], "agreement": {"margin": 4.0, "all methods": {"on_each_member's_sign": {"agree": 1, "disagree": 0, "too_close_to_tell": 1}, "on_each_pair's_order": {"agree": 1, "disagree": 0}}, "PBE0-D3(BJ) against ωB97M-V": {"on_each_member's_sign": {"agree": 1, "disagree": 0, "too_close_to_tell": 1}, "on_each_pair's_order": {"agree": 1, "disagree": 0}, "mean_difference": 18.5, "mean_absolute_difference_as_percent_of_the_mean_size": 151.9, "mean_absolute_difference_in_changes_between_members_as_percent_of_their_mean_size": 61.3}, "r²SCAN-D4 against ωB97M-V": {"on_each_member's_sign": {"agree": 2, "disagree": 0}, "on_each_pair's_order": {"agree": 1, "disagree": 0}, "mean_difference": -0.7, "mean_absolute_difference_as_percent_of_the_mean_size": 43.6, "mean_absolute_difference_in_changes_between_members_as_percent_of_their_mean_size": 43.6}, "LC-ωPBE-D3(BJ) against ωB97M-V": {"on_each_member's_sign": {"agree": 1, "disagree": 0, "too_close_to_tell": 1}, "on_each_pair's_order": {"agree": 1, "disagree": 0}, "mean_difference": 13.1, "mean_absolute_difference_as_percent_of_the_mean_size": 107.8, "mean_absolute_difference_in_changes_between_members_as_percent_of_their_mean_size": 30.5}, "ωB97M-V in C-PCM against ωB97M-V": {"on_each_member's_sign": {"agree": 2, "disagree": 0}, "on_each_pair's_order": {"agree": 1, "disagree": 0}, "mean_difference": -8.3, "mean_absolute_difference_as_percent_of_the_mean_size": 68.3, "mean_absolute_difference_in_changes_between_members_as_percent_of_their_mean_size": 14.0}}}]}